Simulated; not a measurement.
{"material": "P4/nmm LaCuOSe(100) on P2₁/m In₆S₇(001)", "family": "junctions of semiconductors and insulators", "design": {"substrate": "In6S7", "film": "LaCuOSe", "fit": 1}, "method": "One abrupt interface between two stoichiometric slabs in vacuum, at 0 K, with the film strained to the substrate. Indices are on the axes of each space group's standard setting. Each crystal was relaxed beforehand in r²SCAN+rVV10 in VASP. The learned potential PET-MAD ranked its faces and endings, and with D3 chose the arrangement, and but for magnetic metals and some other magnets set the film's thinning and inner displacements and each slab's far face, which DFT holds as they are. r²SCAN+rVV10 in our DFT code (PAW, 480 eV, dipole correction) relaxed up to 6 Å on each side of the interface, and the same atoms of each slab alone, for up to three pairs of endings. The values are those of the pair with the highest work of separation less the cost of its two cuts, which is the potential's less what the bare slabs gain in DFT. Band edges are those of the unstrained bulk crystals in HSE06, plus any spin–orbit shift from r²SCAN in VASP, lined up by the atoms' potentials in each slab's middle, and followed to the interface along any field there.", "check_against_measurements": {"summary": "The valence offsets were compared with published measurements on 103 pairs, whatever face was measured, and the conduction offsets on 40, many of them derived from measured gaps. They were 0.91 and 0.93 eV off (root mean square). Half of the valence offsets were within 0.38 eV, but 19 missed by over 1 eV, and the worst by 3.9 eV. Sorted afterwards, those with a face that is said to be made neutral by a partly filled plane, or with a warning of a field, did no better than predicting no change, and those with a gap of over 6 eV were about 1.2 eV off. The work and the dipole are unchecked. About a fifth of the library was added after this comparison: most of its magnets, ordered alloys and semimetals, every crystal of over 24 atoms, and those with Pr, Nd or a noble gas.", "properties": {"valence offset": {"bar": "missed, with a mean error in a change of 0.92 eV, against a bar of 0.35 and 1.76 for predicting no change", "least_change_taken_as_resolved": "0.95 eV"}, "conduction offset": {"bar": "missed, with a mean error in a change of 0.70 eV, against a bar of 0.35 and 1.42 for predicting no change", "least_change_taken_as_resolved": "0.95 eV"}}}, "warnings": ["Only those faces of In₆S₇ that have small cells were tried, so it may have one of lower energy.", "Nothing tests how far the two crystals would react in time, or whether this interface could be grown. Other faces, endings or oxygen contents can give very different values."], "caution": "Some of these results are doubtful; see the notes after them.", "substrate": {"formula": "In6S7", "space_group": "P2_1/m", "lattice_lengths_A": [9.13, 3.886, 17.212], "face": "(001)", "cells_in_the_ending": 1, "outer_planes_before_relaxing": "S, In at 0.9 Å, S at 1.6 Å, In at 2.1 Å (the cut goes through a plane of S₂, and leaves it partly filled, with S)", "on_the_relaxed_bare_face": "each element's outermost atom lies at a depth of 0.0 Å for S and 1.0 Å for In", "hse06_gap_eV": 0.71, "r2scan_rvv10_gap_without_spin_orbit_coupling_eV": 0.34, "spin_orbit_coupling_included": true, "bare_ionisation_energy_eV": 5.52, "bare_electron_affinity_eV": 4.81}, "film": {"formula": "LaCuOSe", "space_group": "P4/nmm", "lattice_lengths_A": [4.043, 4.043, 8.748], "face": "(100)", "cells_in_the_ending": 1, "outer_planes_before_relaxing": "LaCuOSe, LaCuOSe at 2.0 Å", "on_the_relaxed_bare_face": "each element's outermost atom lies at a depth of 0.0 Å for O, 0.1 Å for Se, 0.2 Å for La and 0.7 Å for Cu", "note": "The lattice lengths are the unstrained crystal's, and the bare levels the strained film's.", "hse06_gap_eV": 2.62, "r2scan_rvv10_gap_without_spin_orbit_coupling_eV": 1.82, "spin_orbit_coupling_included": true, "bare_ionisation_energy_eV": 4.26, "bare_electron_affinity_eV": 1.64}, "fit": "1 cell of LaCuOSe(100) on 1 of In₆S₇(001), with [010] along [010], in 35.5 Å² and 88 atoms; the film is strained by +4.4% and −3.9% in the plane and +0.1% along its normal", "values": {"valence_offset_eV": 0.14, "conduction_offset_eV": 2.06, "work_of_separation_J_per_m2": 0.93, "shortest_distance_across_A": 2.5, "interface_dipole_eV": -1.12, "alignment": "between types I and II, as the two valence edges are nearly level"}, "standard_errors": {"valence_offset_eV": 0.2, "conduction_offset_eV": 0.2, "interface_dipole_eV": 0.2}, "definitions": {"valence_offset_eV": "The film's valence edge less the substrate's.", "conduction_offset_eV": "The film's conduction edge less the substrate's.", "work_of_separation_J_per_m2": "The energy to part the interface into two relaxed slabs, with the film still strained.", "shortest_distance_across_A": "The shortest distance between an atom of the substrate and one of the film.", "interface_dipole_eV": "How far joining raises the film's levels against the substrate's, from where a common vacuum level puts them.", "standard_errors": "Rough allowances for tied endings, a field in a slab, charge in r²SCAN's bands or a semimetal's gap on the k-mesh. They aren't statistical, and leave out the method's own error."}, "search": ["the learned potential PET-MAD, with D3's dispersion, relaxed 32 placings, and has a work of separation of 0.93 J/m² for this one", "In₆S₇ ends, before relaxing and in one cell of its face, in S, In at 0.9 Å, S at 1.6 Å, In at 2.1 Å (the cut goes through a plane of S₂, and leaves it partly filled, with S)", "LaCuOSe ends, before relaxing and in one cell of its face, in LaCuOSe, LaCuOSe at 2.0 Å"], "other_endings": [], "bonding": "shortest distance across 2.50 Å (Cu–S, the film's atom first); contacts within 1.17 times their covalent radii and 0.7 Å of both atoms' shortest: Cu–S 2.8 per nm² at 2.50 Å, Se–In 2.8 per nm² at 2.70 Å", "structure": {"cell_A": [[3.886, 0.0, 0.0], [0.0, 9.13, 0.0], [0.0, 0.0, 64.8]], "symbols": "S In S In S In S In S In S S In In S S In S In S In S In S In S S In S In S In S In S In S S In In S S In S In S In S In S In S La Cu O Se La Cu O Se La Cu O Se La Cu O Se La Cu O Se La Cu O Se La Cu O Se La Cu O Se La Cu O Se", "substrate_atoms": 52, "positions_from_the_learned_potential_A": [[2.91, 2.04, 6.73], [0.97, 0.6, 7.76], [2.91, 8.0, 7.96], [2.91, 3.39, 8.86], [0.97, 2.06, 9.88], [2.91, 6.07, 9.57], [0.97, 6.82, 11.05], [2.93, 0.19, 11.42], [2.91, 3.96, 12.43], [0.97, 5.42, 13.27], [0.97, 1.02, 13.5], [2.91, 7.01, 14.48], [2.91, 2.48, 14.49], [0.97, 8.68, 15.56], [0.97, 4.15, 15.57], [2.91, 1.0, 16.55], [2.91, 5.74, 16.78], [0.97, 7.19, 17.62], [0.97, 1.53, 18.82], [2.91, 4.17, 18.85], [0.97, 5.01, 20.26], [2.91, 8.97, 20.49], [0.97, 7.53, 21.39], [0.97, 2.98, 21.92], [2.91, 1.3, 22.66], [2.91, 5.83, 23.35], [0.97, 8.88, 23.54], [0.97, 4.28, 24.23], [2.91, 2.59, 24.97], [2.91, 7.18, 25.5], [0.97, 5.73, 26.4], [2.91, 0.56, 26.63], [0.97, 1.4, 28.04], [2.91, 4.05, 28.07], [2.91, 7.52, 29.27], [0.97, 8.97, 30.11], [0.97, 4.58, 30.34], [2.91, 1.43, 31.32], [2.91, 6.03, 31.34], [0.97, 3.1, 32.4], [0.97, 7.7, 32.41], [2.91, 4.55, 33.39], [2.91, 0.16, 33.62], [0.97, 1.61, 34.46], [0.99, 5.28, 35.51], [2.91, 7.8, 35.76], [0.97, 8.52, 37.22], [2.91, 3.51, 37.2], [0.97, 2.07, 37.93], [0.97, 6.54, 38.76], [2.91, 5.0, 39.36], [0.96, 3.19, 40.24], [2.91, 1.31, 57.82], [0.97, 4.61, 57.41], [0.97, 0.23, 58.07], [2.92, 5.78, 58.01], [0.97, 7.71, 56.19], [2.92, 4.51, 55.81], [2.91, 8.98, 56.07], [0.98, 2.81, 55.82], [2.91, 1.0, 53.92], [0.98, 4.41, 53.87], [0.97, 8.84, 54.02], [2.92, 5.95, 53.9], [0.97, 7.6, 51.94], [2.91, 4.33, 51.94], [2.91, 8.9, 51.94], [0.97, 2.77, 51.94], [2.91, 1.01, 49.92], [0.97, 4.29, 49.92], [0.97, 8.85, 49.92], [2.91, 5.85, 49.92], [0.97, 7.6, 47.9], [2.91, 4.33, 47.9], [2.91, 8.9, 47.9], [0.97, 2.77, 47.89], [2.91, 1.01, 45.9], [0.98, 4.4, 45.97], [0.97, 8.84, 45.85], [2.92, 5.92, 45.9], [0.97, 7.76, 43.67], [2.92, 4.35, 44.02], [2.91, 9.01, 43.8], [0.97, 2.77, 44.03], [2.91, 1.24, 41.89], [0.97, 4.47, 42.31], [0.97, 0.08, 41.79], [2.91, 5.85, 41.96]], "relaxed_positions_A": [[2.91, 2.04, 6.73], [0.97, 0.6, 7.76], [2.91, 8.0, 7.96], [2.91, 3.39, 8.86], [0.97, 2.06, 9.88], [2.91, 6.07, 9.57], [0.97, 6.82, 11.05], [2.93, 0.19, 11.42], [2.91, 3.96, 12.43], [0.97, 5.42, 13.27], [0.97, 1.02, 13.5], [2.91, 7.01, 14.48], [2.91, 2.48, 14.49], [0.97, 8.68, 15.56], [0.97, 4.15, 15.57], [2.91, 1.0, 16.55], [2.91, 5.74, 16.78], [0.97, 7.19, 17.62], [0.97, 1.53, 18.82], [2.91, 4.17, 18.85], [0.97, 5.01, 20.26], [2.91, 8.97, 20.49], [0.97, 7.53, 21.39], [0.97, 2.98, 21.92], [2.91, 1.3, 22.66], [2.91, 5.83, 23.35], [0.97, 8.88, 23.54], [0.97, 4.28, 24.23], [2.91, 2.59, 24.97], [2.91, 7.18, 25.5], [0.97, 5.73, 26.4], [2.91, 0.56, 26.63], [0.97, 1.4, 28.04], [2.91, 4.05, 28.07], [2.91, 7.52, 29.27], [0.97, 8.97, 30.11], [0.97, 4.58, 30.34], [2.91, 1.43, 31.32], [2.91, 6.03, 31.34], [0.97, 3.1, 32.4], [0.97, 7.7, 32.41], [2.91, 4.55, 33.39], [2.91, 0.16, 33.62], [0.97, 1.61, 34.46], [0.97, 5.26, 35.58], [2.91, 7.79, 35.73], [0.97, 8.51, 37.21], [2.91, 3.48, 37.19], [0.97, 2.06, 37.95], [0.97, 6.52, 38.73], [2.91, 4.99, 39.4], [0.97, 3.19, 40.24], [2.91, 1.31, 57.85], [0.98, 4.61, 57.45], [0.97, 0.23, 58.1], [2.92, 5.77, 58.04], [0.97, 7.71, 56.22], [2.92, 4.5, 55.85], [2.92, 8.97, 56.1], [0.98, 2.81, 55.85], [2.91, 0.99, 53.95], [0.98, 4.4, 53.9], [0.97, 8.83, 54.05], [2.92, 5.95, 53.93], [0.97, 7.6, 51.97], [2.92, 4.32, 51.97], [2.91, 8.89, 51.97], [0.97, 2.76, 51.97], [2.91, 1.01, 49.95], [0.97, 4.29, 49.95], [0.97, 8.84, 49.95], [2.91, 5.84, 49.95], [0.97, 7.6, 47.93], [2.92, 4.32, 47.93], [2.91, 8.89, 47.93], [0.97, 2.76, 47.93], [2.91, 1.01, 45.93], [0.97, 4.37, 46.0], [0.97, 8.84, 45.87], [2.91, 5.91, 45.92], [0.97, 7.73, 43.71], [2.91, 4.33, 44.06], [2.91, 9.0, 43.82], [0.97, 2.73, 44.05], [2.91, 1.21, 41.9], [0.97, 4.46, 42.39], [0.97, 0.06, 41.79], [2.91, 5.82, 41.97]], "largest_force_eV_per_A": 0.029}, "notes_on_the_results": {"warnings": ["In₆S₇'s bare levels, and so the dipole, are those of its partly filled plane, and may be far from a real surface's. So may the line-up, where the crystals hardly bond.", "In the slab of LaCuOSe, the elements' potentials have shifted from the bulk's by amounts that differ by 0.26 eV, and their mean places its edges.", "In r²SCAN's narrower gaps the two crystals' bands overlap, so charge that passes between them may make the offsets too small."]}, "run_times": ["structure search with the learned potential PET-MAD and D3 (88 atoms): 123 s on 16 vCPUs (Intel Xeon).", "r²SCAN+rVV10 potentials and edges of a bulk crystal in our DFT code, 2 runs (8 to 26 atoms): 5 to 20 s each on 16 vCPUs (AMD EPYC).", "HSE06 band edges of a bulk crystal in our DFT code (26 atoms): 10 s on 60 vCPUs (AMD EPYC).", "HSE06 band edges of a bulk crystal in our DFT code (8 atoms): 14 s on 16 vCPUs (Intel Xeon).", "r²SCAN+rVV10 relaxation of a slab in our DFT code, 3 runs (36 to 88 atoms): 41 to 155 s each on 16 vCPUs (AMD EPYC).", "r²SCAN+rVV10 single point of a slab in our DFT code, 3 runs (36 to 88 atoms): 24 to 98 s each on 16 vCPUs (AMD EPYC, Intel Xeon)."]}